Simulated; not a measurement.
{"property": "the binding of an adsorbed atom to a step, and its effect on the step's energy", "crystal": "fcc Cu", "terrace": "(111)", "step": "the A step (close-packed, with a square microfacet)", "guest": "Se", "series": ["Adsorbed atoms at the A step (close-packed, with a square microfacet) on Cu(111), by the guest", "Se adsorbed at steps, by the surface and its step"], "method": "Plane-wave PAW DFT in VASP 6.6.1, in r²SCAN+rVV10, PBEsol and RPBE, with the datasets Cu and Se (made for PBE), a cutoff of 400 eV and 0.3 eV of first-order Methfessel–Paxton smearing, from which the energies are extrapolated to none. In rVV10, b is 11.95. PBEsol relaxed the atoms, keeping their symmetry, until no force passed 0.020 eV/Å, with rough real-space projectors and 8 k-points in the whole zone. Each method's energy is a single point on that structure, stretched to the method's own bulk lattice, on 21 k-points in PBEsol and as dense a mesh in the others. The runs have no spin. There is no spin–orbit, zero-point or thermal term. No reconstruction was tried, though some real faces and edges have one. The slab is a (557) vicinal face of 84 atoms, about 5 layers thick with its lowest 42 atoms held, whose terraces are 12.4 Å wide. It has one guest in each 7.6 Å along the steps. All sites share that cell and k-mesh, and the single points have a dipole correction.", "definitions": "The guest was relaxed from 4 hollow, bridge and top sites in the terrace's middle, and from 6 at the step: the hollows beside its edge or its foot, which is the lower terrace's first bare row, and the edge's bridges and tops. Of those starts, 2 were stopped after at most 15 steps, while still moving and over 0.5 eV above the lowest at the same place. Starts that ended alike are listed once, and one that slid to a repeat of a terrace's site nearer to a step is left out, though it can lie lower. Up to three sites at each place, within 0.15 eV of its lowest, then had each method's single point. No vibrations were calculated, so some sites may be saddles. Sites under the surface, at kinks or in place of a host's atom weren't tried, and may lie lower. The binding is the lowest energy in the terrace's middle less the lowest at the step, so a positive one means that the guest gathers at steps. The ratio of occupancies is the Boltzmann factor of that alone, for dilute guests in equilibrium. The change in the step's energy is for moving one guest from the terraces to each 7.6 Å of step. Distances are PBEsol's, with the edge and the terrace's plane taken at the unrelaxed sites, and neighbours' coordinates are along the step, across it towards the lower terrace, and up from the terrace. A change in the work function is from the clean slab's, is converged only to about 0.04 eV, and is left out where a run's density hadn't settled enough for that.", "known_errors": "This method missed our check against 30 observations of whether a guest gathers at steps, which asked it to beat always guessing steps. The sign of r²SCAN+rVV10's binding was right in 27 of the 29 that it was run on, and PBEsol's and RPBE's in 28 of 30, exactly as many as by that guess. Every wrong sign was that of a binding within about 0.06 eV of zero, and r²SCAN+rVV10's for Fe in Pt compared unlike magnetic states. The test is weak: only two of the observed guests stay on terraces, several were seen as rows and not as single atoms, and it doesn't test the binding's size. Those counts are for our usual k-mesh. On a denser one, r²SCAN+rVV10's binding of S on Cu(100) goes from just under zero to 0.02 eV, which makes that sign wrong too. The cell's size is the largest numerical error that we found. In PBEsol tests of guests on Cu, Mo and Ru, terraces about 1.5 times as wide moved the binding by 0.01 to 0.12 eV, which is 5 to 40% of those over 0.1 eV. From five to seven layers, that of Cu in Mo ranged from 0.30 to 0.35 eV. From five to eight, that of In in Cu fell from 0.13 to 0.09 eV, though on a denser k-mesh only from 0.11 to 0.10. Denser meshes moved four guests' bindings by at most 0.02 eV (17%), but that of S on a thinner slab of Cu(100) from 0.03 to 0.06 eV. For 40 guests on Cu and Ag that we chose for their sensitivity to the mesh, one 1.4 times as dense each way as our usual one moved the bindings by a median of 0.03 eV and by at most 0.05 eV, and those over 0.1 eV by 4 to 30%. On Al, a mesh 1.7 times as dense each way as our usual one moved them by up to 0.05 eV, which took that of Ag from 0.25 to 0.20 eV (20%). Relaxing in each method moved those of In and O on Cu, which have no spin, by under 0.01 eV (5%). In r²SCAN+rVV10 it lowered that of Mo in Cu, whose moment differs between methods, by 0.03 eV (19%). Randomly moved starts found no lower site in four cases.", "binding_to_the_step_eV": {"r²SCAN+rVV10": 0.52, "PBEsol": 0.54, "RPBE": 0.37}, "agreement": "The methods agree on its sign, and their range is 36% of their mean.", "lowest_at_the_step": {"r²SCAN+rVV10": "site 3", "PBEsol": "site 3", "RPBE": "site 3"}, "check_of_the_k_mesh": "On the relaxations' mesh, which is about 1.5 times as coarse each way, PBEsol's binding changes by +26 meV (5%), and its energies relative to the terrace by up to 26 meV.", "log10_of_the_ratio_of_the_best_step_site's_occupancy_to_the_best_terrace_site's": {"25 °C": {"r²SCAN+rVV10": 8.9, "PBEsol": 9.2, "RPBE": 6.2}, "200 °C": {"r²SCAN+rVV10": 5.6, "PBEsol": 5.8, "RPBE": 3.9}, "400 °C": {"r²SCAN+rVV10": 3.9, "PBEsol": 4.1, "RPBE": 2.8}}, "change_in_the_step's_energy_at_this_coverage_meV_per_ang": {"r²SCAN+rVV10": -69, "PBEsol": -72, "RPBE": -47}, "clean_step_energy_from_thicker_slabs_meV_per_ang": {"r²SCAN+rVV10": 132, "PBEsol": 125, "RPBE": 91}, "sites": [{"site": 1, "place": "on the terrace, in an fcc hollow", "nearest_atoms": "3 Cu of the terrace at 2.33 Å", "above_the_terrace's_plane_ang": 1.76, "energy_relative_to_the_lowest_on_the_terrace_eV": {"r²SCAN+rVV10": 0.0, "PBEsol": 0.0, "RPBE": 0.0}, "neighbours_from_the_guest_ang": ["Cu 0.00 1.52 -1.76", "Cu -1.33 -0.77 -1.75", "Cu 1.33 -0.77 -1.75"]}, {"site": 2, "place": "on the terrace, in an hcp hollow", "nearest_atoms": "3 Cu of the terrace at 2.33 to 2.34 Å", "above_the_terrace's_plane_ang": 1.78, "energy_relative_to_the_lowest_on_the_terrace_eV": {"r²SCAN+rVV10": 0.1, "PBEsol": 0.1, "RPBE": 0.09}, "change_in_the_work_function_eV": {"PBEsol": 0.07}}, {"site": 3, "place": "at the step", "nearest_atoms": "2 Cu of the edge at 2.41 Å, 2 Cu of the foot at 2.46 Å and 1 Cu of the terrace at 2.61 Å", "beyond_the_edge_ang": 1.97, "above_the_edge_ang": -0.03, "energy_relative_to_the_lowest_on_the_terrace_eV": {"r²SCAN+rVV10": -0.52, "PBEsol": -0.54, "RPBE": -0.37}, "change_in_the_work_function_eV": {"PBEsol": 0.04}, "neighbours_from_the_guest_ang": ["Cu -1.29 -2.04 -0.05", "Cu 1.29 -2.04 -0.05", "Cu -1.31 -0.46 -2.03", "Cu 1.31 -0.46 -2.03", "Cu 0.00 1.71 -1.98"]}, {"site": 4, "place": "at the step, in an hcp hollow", "nearest_atoms": "2 Cu of the edge at 2.31 Å and 1 Cu of the terrace at 2.35 Å", "beyond_the_edge_ang": -0.67, "above_the_edge_ang": 1.71, "energy_above_this_place's_lowest_in_the_relaxations_eV": {"PBEsol": 0.4}}, {"site": 5, "place": "at the step, in an fcc hollow", "nearest_atoms": "1 Cu of the edge at 2.29 Å and 2 Cu of the terrace at 2.36 Å", "beyond_the_edge_ang": -1.22, "above_the_edge_ang": 1.69, "energy_above_this_place's_lowest_in_the_relaxations_eV": {"PBEsol": 0.46}}, {"site": 6, "place": "at the step", "nearest_atoms": "1 Cu of the foot at 2.34 Å, 2 Cu of the terrace at 2.47 Å and 1 Cu of the edge at 2.52 Å", "beyond_the_edge_ang": 2.6, "above_the_edge_ang": -0.16, "energy_above_this_place's_lowest_in_the_relaxations_eV": {"PBEsol": 0.47}}, {"site": 7, "place": "at the step", "nearest_atoms": "2 Cu of the edge at 2.23 Å", "beyond_the_edge_ang": 0.84, "above_the_edge_ang": 1.46, "energy_above_this_place's_lowest_in_the_relaxations_eV": {"PBEsol": 0.91}}], "clean_slab_in_PBEsol": {"work_function_eV": 4.79, "atom_of_the_terrace": {"neighbours_within_3.0_ang": 9, "filled_d_states'_centre_relative_to_the_Fermi_level_eV": -2.6}, "atom_of_the_foot": {"neighbours_within_3.0_ang": 10, "filled_d_states'_centre_relative_to_the_Fermi_level_eV": -2.67}, "atom_of_the_edge": {"neighbours_within_3.0_ang": 7, "filled_d_states'_centre_relative_to_the_Fermi_level_eV": -2.42}}, "bulk_lattices_ang": {"r²SCAN+rVV10": {"a": 3.571}, "PBEsol": {"a": 3.57}, "RPBE": {"a": 3.677}}, "run_times": ["r²SCAN+rVV10 fit of a bulk lattice, in VASP (1 atoms): 269 s on 16 vCPUs (AMD EPYC).", "PBEsol fit of a bulk lattice, in VASP (1 atoms): 50 s on 16 vCPUs (AMD EPYC).", "RPBE fit of a bulk lattice, in VASP (1 atoms): 55 s on 16 vCPUs (AMD EPYC).", "PBEsol relaxation of a slab, in VASP (28 atoms): 550 s on 16 vCPUs (AMD EPYC).", "PBEsol relaxation of a slab, in VASP, 8 runs (85 atoms): 753 to 1,838 s each on 32 vCPUs (AMD EPYC, Intel Xeon).", "PBEsol relaxation of a slab, in VASP, which ended unfinished, 4 runs (85 atoms): 1,656 to 2,421 s each on 32 vCPUs (AMD EPYC).", "PBEsol single point of a slab, in VASP, 5 runs (84 to 85 atoms): 830 to 1,612 s each on 32 vCPUs (AMD EPYC, Intel Xeon).", "r²SCAN+rVV10 single point of a slab, in VASP, 3 runs (85 atoms): 1,610 to 2,246 s each on 32 vCPUs (AMD EPYC).", "RPBE single point of a slab, in VASP, 3 runs (85 atoms): 996 to 1,419 s each on 32 vCPUs (AMD EPYC)."]}